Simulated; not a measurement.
{"reaction": "Ru(C2H5)Cp(CO)2 + HOSiH2OSiH2OH → Ru(OSiH2OSiH2OH)Cp(CO)2 + C2H6", "site": "HOSiH2OSiH2OH stands for a pair of neighbouring silanols. The surface is silica.", "what": "Exchange. It was sought as a relay, in which the first OH binds to the molecule's centre and gives its H to the second OH, which gives its own to the ligand.", "abbreviations": {"Cp": "cyclopentadienyl, C5H5"}, "about": "In area-selective deposition, unwanted growth often starts at a few sites or flaws of the surface that should stay bare. This is one first reaction at such a site, of a precursor, a fragment of one, an inhibitor, a co-reactant or a by-product. The second reactant is a small molecule that stands for one site of a surface, and its other groups only cap the bonds that would go on into the solid. It's free in the gas, so it lacks the solid's stiffness, crowding and neighbouring sites, and a cap that bends round and binds can set a value or a trend. Each molecule is taken as a monomer, though some dimerise, as many of Al's do. The entropies and rates are those of two free molecules, so they don't give a chance of sticking to a surface. The reaction was listed by rule, so the same pair may react faster in another way, and its molecules may never have been made. A complex may be held by a cap, and needn't be the lowest. Formulas show which atoms were joined at the start, and no multiple bonds.", "method": {"program": "PySCF 2.15.1, in Gaussian basis sets with density fitting. Elements beyond Kr have scalar-relativistic core potentials, and lighter ones no relativity.", "search": "The learned potential OrbMol-v2 searched each molecule's shapes, conformers and spins. It sought the path from random guesses with the bonds half made, and by drawing the free molecules together, and followed each saddle down on both sides. Isomers of one complex are taken to interconvert freely.", "structures": "The lowest few forms of each molecule and the lowest path's saddles were relaxed in ωB97X-D3(BJ), in def2-TZVP with def2-SVP on C and H. So were that path's intermediates, and the reactants' complex and the deepest one where the potential binds them by over 34 kJ/mol, in one whole spin. That functional also gave the harmonic vibrations (by finite differences), the dipoles, the Mayer bond orders and the Hirshfeld charges, whose free atoms are spherical, spin-restricted Hartree–Fock ones.", "energies": "Single points on those structures in def2-TZVPD, with no counterpoise correction. ωB97M-V is the main method, and each molecule has the spin that is lowest in it. Open shells are unrestricted, and so is a singlet saddle, pair's complex or molecule with a partly filled d shell, where ωB97X-D3(BJ) finds that lower. Those states were tested for stability only in that functional, from which the others start. The d⁰ molecules of Cr, Ru and Os were tested too, unless a doubt says otherwise, but are taken as open shells only where all four functionals prefer that by 8 kJ/mol or more, since exact exchange favours it. Other singlet molecules are restricted and untested. r²SCAN has no exact exchange, and usually puts barriers too low. Spin–orbit coupling is left out, but for the levels of free O, OH and halogen atoms, which are from separate first-order PBE0 runs in our DFT code.", "thermal_terms": "Ideal gases at 1 bar, of rigid rotors with unscaled harmonic vibrations, each in one conformer. The entropy of modes under about 100 cm⁻¹ is damped by Grimme's formula. All the methods share these terms."}, "known_errors": ["Against measurements on small molecules, ωB97M-V missed three of our five marks. Its reaction enthalpies are off by 7 kJ/mol on average (8%) in 27 cases with no transition metal, which passed, and by 20 (24%) in 14 with one, which missed. Its 16 rates of abstraction are off threefold on average, which passed. Its 12 other rates are off twentyfold, and their changes between like cases by 106%, which missed. The worst are its only two of transition metals: Ti(NMe2)4 with NH3 is ten million times too slow, for no known reason, and Fe(CO)4 with H2, which changes spin, 20,000 times too fast. Its 20 activation energies are off by 7 kJ/mol (42%), which missed. In that order CCSD(T), which lacks that Ti case, is off by 6%, 16%, elevenfold, eightfold and 21%. Four more cases have no calculated rate. Nearly all the rates are of silanes and germanes, and none is of Mo, W, Ru, Rh or Ir, nor of an exchange between centres, a silylation, an addition to an oxo or a transfer of O.", "In 47 random cases with a rate, most of them small, a separate search from other random starts gave one over ten times higher in 1 (2%), by 300,000 times, and over ten times lower in 2.", "DFT refines only the potential's lowest saddle for a stage, unless that fails. ", "No site's model was checked against a measurement on a surface. So a small difference between two sites may be chance."], "molecules": {"Ru(C2H5)Cp(CO)2": {"spin": "singlet", "reacting_bonds": ["Ru–C 2.13 Å, order 0.91"], "charges_e": ["Ru +0.33"], "dipole_D": 2.94, "symmetry_number": 1}, "HOSiH2OSiH2OH": {"spin": "singlet", "reacting_bonds": ["H–O 0.97 Å, order 0.93", "H–O 0.96 Å, order 0.94"], "dipole_D": 2.44, "symmetry_number": 1}, "Ru(OSiH2OSiH2OH)Cp(CO)2": {"spin": "singlet", "reacting_bonds": ["Ru–O 2.07 Å, order 0.59", "H–O 0.98 Å, order 0.89"], "charges_e": ["Ru +0.40"], "dipole_D": 6.19, "symmetry_number": 1}, "C2H6": {"spin": "singlet", "reacting_bonds": ["H–C 1.10 Å, order 0.98"], "dipole_D": 0.0, "symmetry_number": 6}}, "reaction_enthalpy_at_298_K_kJ_mol": {"ωB97M-V": -32.3, "PW6B95-D3(BJ)": -34.8, "PBE0-D3(BJ)": -21.0, "r²SCAN-D4": -27.4, "range": "13.8 kJ/mol, 48% of their mean size", "signs": "agree"}, "of_which_zero_point_kJ_mol": 1.7, "reaction_entropy_at_298_K_J_mol_K": -53.8, "ωB97M-V_reaction_free_energy_at_1_bar_kJ_mol": {"100 °C": -12.0, "200 °C": -6.3, "300 °C": -0.4, "400 °C": 5.6}, "paths": [{"whole_spin": "singlet", "tries": 408, "path": "The lowest found, which DFT didn't confirm whole, so it has no rate. A lower one may exist.", "stages": [{"saddle_between": "the reactants' complex and an intermediate that of the reacting bonds has only the old Ru–C and the old H–O and the new H–C, by descents on the potential, whose saddle is like this one", "imaginary_mode_cm-1": "972i", "enthalpy_over_the_free_reactants_at_298_K_kJ_mol": {"ωB97M-V": 111.2, "PW6B95-D3(BJ)": 117.1, "PBE0-D3(BJ)": 111.8, "r²SCAN-D4": 111.2, "range": "5.9 kJ/mol, 5% of their mean size", "signs": "agree"}, "of_which_zero_point_kJ_mol": -7.2, "entropy_at_298_K_J_mol_K": -203.3, "parting": ["Ru–C 2.36 Å, order 0.53", "H–O 1.00 Å, order 0.86", "H–O 1.50 Å, order 0.21"], "forming": ["Ru–O 4.14 Å, order 0.00", "H–C 1.29 Å, order 0.47", "H–O 1.74 Å, order 0.11"], "other_bonds_between_the_two": ["Ru–H 1.96 Å, order 0.17"], "charge_on_the_first_reactants_atoms_e": 0.53, "structure_Å": "Ru 0.00 0.00 0.00; C 2.33 0.37 -0.05; H 2.21 0.53 1.03; H 3.07 -0.44 -0.12; C 2.82 1.62 -0.76; H 2.87 1.45 -1.85; H 2.16 2.49 -0.59; H 3.83 1.90 -0.42; C 0.08 -2.22 0.19; H 0.87 -2.82 -0.27; C 0.11 -1.63 1.50; H 0.91 -1.73 2.24; C -1.11 -0.93 1.69; H -1.40 -0.36 2.58; C -1.88 -1.03 0.48; H -2.87 -0.62 0.31; C -1.15 -1.88 -0.43; H -1.43 -2.15 -1.44; C -0.32 0.73 -1.74; O -0.59 1.15 -2.76; C -0.12 1.72 0.77; O -0.25 2.72 1.29; O -0.24 -2.37 -3.38; H 0.38 -1.67 -3.06; Si 0.53 -3.82 -3.33; H -0.16 -4.72 -2.36; H 0.51 -4.47 -4.67; O 2.07 -3.59 -2.83; Si 2.85 -2.15 -2.53; H 3.77 -1.91 -3.68; H 3.68 -2.39 -1.31; O 1.78 -0.98 -2.29; H 1.69 -0.30 -0.95"}, {"no_saddle_in_DFT": "The potential has one between an intermediate that of the reacting bonds has only the old Ru–C and the old H–O and the new H–C and the products' complex. DFT converged one from it, but its descents didn't reach those minima.", "electronic_energy_of_the_potentials_saddle_over_the_free_reactants_kJ_mol": {"ωB97M-V": 131.2, "PW6B95-D3(BJ)": 130.3, "PBE0-D3(BJ)": 142.0, "r²SCAN-D4": 139.9, "range": "11.7 kJ/mol, 9% of their mean size", "signs": "agree"}}], "lowest_complexes_found": [{"what": "the reactants' complex", "enthalpy_over_the_free_reactants_at_298_K_kJ_mol": {"ωB97M-V": -27.0, "PW6B95-D3(BJ)": -28.4, "PBE0-D3(BJ)": -30.7, "r²SCAN-D4": -29.0, "range": "3.7 kJ/mol, 13% of their mean size", "signs": "agree"}, "entropy_at_298_K_J_mol_K": -179.9, "parting": ["Ru–C 2.13 Å, order 0.90", "H–O 0.97 Å, order 0.92", "H–O 0.97 Å, order 0.93"], "forming": ["Ru–O 4.36 Å, order 0.00", "H–C 4.44 Å, order 0.00", "H–O 2.41 Å, order 0.03"], "charge_on_the_first_reactants_atoms_e": 0.04}, {"what": "an intermediate that of the reacting bonds has only the old Ru–C and the old H–O and the new H–C", "enthalpy_over_the_free_reactants_at_298_K_kJ_mol": {"ωB97M-V": 107.7, "PW6B95-D3(BJ)": 113.8, "PBE0-D3(BJ)": 119.9, "r²SCAN-D4": 121.4, "range": "13.7 kJ/mol, 12% of their mean size", "signs": "agree"}, "entropy_at_298_K_J_mol_K": -195.4, "parting": ["Ru–C 2.54 Å, order 0.34", "H–O 1.01 Å, order 0.82", "H–O 2.09 Å, order 0.05"], "forming": ["Ru–O 4.10 Å, order 0.00", "H–C 1.15 Å, order 0.69", "H–O 1.65 Å, order 0.16"], "other_bonds_between_the_two": ["Ru–H 1.85 Å, order 0.20"], "charge_on_the_first_reactants_atoms_e": 0.71}]}], "doubts": ["Only paths on which the neighbouring OH passes the proton on were sought here, and the direct one may be lower."], "run_times": ["search over shapes, conformers and spins, with the learned potential OrbMol-v2, 3 runs (8 to 22 atoms): 12 to 219 s each on 4 vCPUs (AMD EPYC, Intel Xeon).", "ωB97X-D3(BJ) relaxations and vibrations, and single points in four functionals, in PySCF, 2 runs (11 to 22 atoms): 267 to 4,046 s each on 8 vCPUs (AMD EPYC).", "search over shapes, conformers and spins, with the learned potential OrbMol-v2 (25 atoms): 296 s on 16 vCPUs (AMD EPYC).", "ωB97X-D3(BJ) relaxations and vibrations, and single points in four functionals, in PySCF (25 atoms): 7,428 s on 16 vCPUs (AMD EPYC).", "ωB97X-D3(BJ) relaxations and vibrations, and single points in four functionals, in PySCF (8 atoms): 34 s on 4 vCPUs (AMD EPYC).", "search for a reaction's path, with the learned potential OrbMol-v2, 3 runs (33 atoms): 1,306 to 3,401 s each on 16 vCPUs (AMD EPYC, Intel Xeon).", "ωB97X-D3(BJ) saddle search and vibrations, and single points in four functionals, in PySCF, 2 runs (33 atoms): 3,958 to 35,056 s each on 32 vCPUs (AMD EPYC, Intel Xeon).", "ωB97X-D3(BJ) relaxation of a complex, its vibrations, and single points in four functionals, in PySCF, 2 runs (33 atoms): 7,647 to 9,348 s each on 32 vCPUs (AMD EPYC)."]}